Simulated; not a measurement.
{"material": "Pm-3m YAg(110) on P-6m2 InSe(0001)", "family": "metals on semiconductors and insulators", "design": {"substrate": "InSe P-6m2", "film": "YAg", "fit": 1}, "method": "One abrupt interface between two stoichiometric slabs in vacuum, at 0 K, with the film strained to the substrate. Indices are on the axes of each space group's standard setting. Each crystal was relaxed beforehand in r²SCAN+rVV10 in VASP. The learned potential PET-MAD ranked its faces and endings, and with D3 chose the arrangement, and but for magnetic metals and some other magnets set the film's thinning and inner displacements and each slab's far face, which DFT holds as they are. r²SCAN+rVV10 in our DFT code (PAW, 480 eV, dipole correction) relaxed up to 6 Å on each side of the interface, and the same atoms of each slab alone, for up to three pairs of endings. The values are those of the pair with the highest work of separation less the cost of its two cuts, which is the potential's less what the bare slabs gain in DFT. Band edges are those of the unstrained bulk crystals in HSE06, plus any spin–orbit shift from r²SCAN in VASP, lined up by the atoms' potentials in each slab's middle, and followed to the interface along any field there.", "check_against_measurements": {"summary": "The barriers were compared with published measurements on 249 pairs, whatever face was measured and with a pair's two barriers related by its measured gap, and were 0.45 eV off for electrons and 0.53 for holes (root mean square), with the largest misses on wide gaps. Their differences between two substrates under one metal beat predicting none, though for electrons only narrowly without the gaps of over 5 eV, but those between two metals on one substrate didn't: they were 0.44 eV off against 0.38, though 70% of those measured at 0.2 eV or more had the right sign. The works were compared with those of 62 pairs, mostly from liquid drops on ceramics or glass and then raised by 28% (the median by which the solid metals' calculated surface energies exceed their liquids' measured surface tensions), and were 0.76 J/m² too high on average, most of all on nitrides, SiC and diamond, and their differences were worse than predicting none (1.04 against 0.54 J/m²). The dipole is unchecked. Where two metals' barriers were calculated to differ by 0.65 eV or more, the measured difference was typically a third of that, so a ranking of metals is the calculation's, and may not hold in real contacts. The 25 electron barriers that were calculated at 0.6 eV or less, with 1.5 eV or more for holes, were 0.5 eV too low on average. About a fifth of the library was added after this comparison: most of its magnets, ordered alloys and semimetals, every crystal of over 24 atoms, and those with Pr, Nd or a noble gas. Eleven electron barriers with those metals, seven of them Cr's, were then 0.77 eV off, or 0.43 without Cr on BN, which was 2.2 eV too low. Three more were stopped unfinished.", "properties": {"electron barrier": {"bar": "missed, with an error in a change of substrate of 0.63 eV, against a bar of 0.40 and 1.31 for predicting no change", "least_change_taken_as_resolved": "0.65 eV"}, "hole barrier": {"bar": "missed, with an error in a change of substrate of 0.80 eV, against a bar of 0.40 and 1.71 for predicting no change", "least_change_taken_as_resolved": "0.8 eV"}}, "failed": {"a barrier's change between two metals on one substrate": "an error of 0.44 eV, against a bar of 0.40 and 0.38 for predicting no change", "work of separation": "an error in a change of 1.04 J/m², against a bar of 0.45 and 0.54 for predicting no change"}}, "known_limit": "Against measurements of liquid metals on crystals with a gap, this method's works of separation did worse than predicting no change. They are those of ideal, clean faces, and can be many times the measured ones, above all on diamond, SiC and nitrides.", "warnings": ["Nothing tests how far the two crystals would react in time, or whether this interface could be grown. Other faces, endings or oxygen contents can give very different values."], "caution": "Some of these results are doubtful; see the notes after them.", "substrate": {"formula": "InSe", "space_group": "P-6m2", "lattice_lengths_A": [4.026, 4.026, 16.891], "face": "(0001)", "cells_in_the_ending": 1, "outer_planes_before_relaxing": "Se, In at 1.3 Å", "on_the_relaxed_bare_face": "each element's outermost atom lies at a depth of 0.0 Å for Se and 1.3 Å for In", "hse06_gap_eV": 1.1, "r2scan_rvv10_gap_without_spin_orbit_coupling_eV": 0.79, "spin_orbit_coupling_included": true, "bare_ionisation_energy_eV": 5.66, "bare_electron_affinity_eV": 4.56}, "film": {"formula": "YAg", "space_group": "Pm-3m", "lattice_lengths_A": [3.61, 3.61, 3.61], "face": "(110)", "cells_in_the_ending": 1, "outer_planes_before_relaxing": "YAg, YAg at 2.6 Å", "on_the_relaxed_bare_face": "each element's outermost atom lies at a depth of 0.0 Å for Y and 0.3 Å for Ag", "note": "The lattice lengths are the unstrained crystal's, and the bare levels the strained film's.", "bare_work_function_eV": 3.48}, "fit": "4 cells of YAg(110) on 5 of InSe(0001), with [001] along [1-100], in 70.2 Å² and 120 atoms; the film is strained by −1.4% and −3.4% in the plane and +2.4% along its normal", "values": {"electron_barrier_eV": 0.84, "hole_barrier_eV": 0.27, "work_of_separation_J_per_m2": 1.66, "shortest_distance_across_A": 2.66, "interface_dipole_eV": -1.92}, "standard_errors": {}, "definitions": {"electron_barrier_eV": "The substrate's conduction edge less the Fermi level.", "hole_barrier_eV": "The Fermi level less the substrate's valence edge.", "work_of_separation_J_per_m2": "The energy to part the interface into two relaxed slabs, with the film still strained.", "shortest_distance_across_A": "The shortest distance between an atom of the substrate and one of the film.", "interface_dipole_eV": "How far joining raises the film's levels against the substrate's, from where a common vacuum level puts them."}, "search": ["the learned potential PET-MAD, with D3's dispersion, relaxed 32 placings, and has a work of separation of 1.55 J/m² for this one", "InSe ends, before relaxing and in one cell of its face, in Se, In at 1.3 Å", "YAg ends, before relaxing and in one cell of its face, in YAg, YAg at 2.6 Å"], "other_endings": [], "bonding": "shortest distance across 2.66 Å (Ag–Se, the film's atom first); contacts within 1.17 times their covalent radii and 0.7 Å of both atoms' shortest: Ag–Se 5.7 per nm² at 2.66–2.96 Å, Y–Se 14.2 per nm² at 2.74–3.02 Å", "structure": {"cell_A": [[0.0, 6.973, 0.0], [-10.065, -3.487, 0.0], [0.0, 0.0, 57.6]], "symbols": "Se In In Se Se In In Se Se In In Se Se In In Se Se In In Se Se In In Se Se In In Se Se In In Se Se In In Se Se In In Se Se In In Se Se In In Se Se In In Se Se In In Se Se In In Se Se In In Se Se In In Se Se In In Se Se In In Se Se In In Se Y Ag Y Ag Y Ag Y Ag Y Ag Y Ag Y Ag Y Ag Y Ag Y Ag Y Ag Y Ag Y Ag Y Ag Y Ag Y Ag Y Ag Y Ag Y Ag Y Ag", "substrate_atoms": 80, "positions_from_the_learned_potential_A": [[-8.05, 0.01, 7.07], [-8.05, 2.33, 8.34], [-8.05, 2.32, 11.13], [-8.05, 0.0, 12.4], [-6.04, 1.16, 15.52], [-8.05, 0.0, 16.79], [-8.05, 0.0, 19.57], [-6.04, 1.16, 20.84], [-8.05, 0.0, 23.96], [-8.05, 2.32, 25.23], [-8.05, 2.32, 28.02], [-8.05, 0.0, 29.29], [-6.04, 1.16, 32.41], [-8.06, 0.0, 33.75], [-6.03, -1.19, 35.95], [-3.97, 4.74, 37.84], [-4.02, 0.01, 7.07], [-4.02, 2.33, 8.34], [-4.03, 2.32, 11.13], [-4.03, 0.0, 12.4], [-2.01, 1.16, 15.52], [-4.03, 0.0, 16.79], [-4.03, 0.0, 19.57], [-2.01, 1.16, 20.84], [-4.03, 0.0, 23.96], [-4.03, 2.32, 25.23], [-4.03, 2.32, 28.02], [-4.03, 0.0, 29.29], [-2.01, 1.16, 32.41], [-4.03, -0.0, 33.7], [-2.07, 5.91, 35.91], [-0.0, 4.71, 37.45], [-6.03, 3.49, 7.07], [-6.03, -1.16, 8.34], [-6.04, -1.16, 11.13], [-6.04, 3.49, 12.4], [-4.03, 4.65, 15.52], [-6.04, 3.49, 16.79], [-6.04, 3.49, 19.57], [-4.03, 4.65, 20.84], [-6.04, 3.49, 23.96], [-6.04, -1.16, 25.23], [-6.04, -1.16, 28.02], [-6.04, 3.49, 29.29], [-4.03, 4.65, 32.41], [-6.04, 3.49, 33.7], [-4.03, 2.28, 35.95], [-1.88, 1.22, 37.89], [-10.06, -3.48, 7.07], [-10.06, -1.16, 8.34], [-10.06, -1.16, 11.13], [0.0, 0.0, 12.4], [-8.05, -2.32, 15.52], [0.0, 0.0, 16.79], [0.0, 0.0, 19.57], [-8.05, -2.32, 20.84], [0.0, 0.0, 23.96], [-10.06, -1.16, 25.23], [-10.06, -1.16, 28.02], [0.0, 0.0, 29.29], [-8.05, -2.32, 32.41], [-0.0, 6.96, 33.69], [-8.0, 2.45, 35.91], [-6.11, 1.25, 37.84], [-2.01, 3.49, 7.07], [-2.01, 5.82, 8.34], [-2.01, 5.81, 11.13], [-2.01, 3.49, 12.4], [0.0, 4.65, 15.52], [-2.01, 3.49, 16.79], [-2.01, 3.49, 19.57], [0.0, 4.65, 20.84], [-2.01, 3.49, 23.96], [-2.01, 5.81, 25.23], [-2.01, 5.81, 28.02], [-2.01, 3.49, 29.29], [0.0, 4.65, 32.41], [-2.01, 3.49, 33.75], [-0.01, 2.22, 35.85], [-8.19, -2.26, 37.89], [-5.05, 2.96, 50.53], [-2.54, 1.22, 50.26], [-2.54, 2.95, 47.85], [-5.05, 1.22, 47.99], [-5.05, 2.96, 45.27], [-2.53, 1.21, 45.27], [-2.5, 2.97, 42.75], [-5.04, 1.22, 42.38], [-5.02, 2.97, 39.77], [-2.56, 1.2, 40.46], [-0.02, 2.96, 50.53], [-7.57, -2.27, 50.26], [-7.57, -0.53, 47.85], [-0.02, 1.22, 47.99], [-0.02, 2.96, 45.27], [-7.57, -2.27, 45.27], [-7.6, -0.51, 42.75], [-0.02, 1.21, 42.21], [-0.01, 2.9, 39.54], [-7.52, -2.28, 40.46], [-5.05, -0.53, 50.53], [-2.54, 4.7, 50.26], [-2.54, -0.53, 47.85], [-5.05, 4.7, 47.99], [-5.05, -0.53, 45.27], [-2.53, 4.7, 45.27], [-2.51, -0.54, 42.76], [-5.06, 4.71, 42.37], [-5.06, -0.52, 39.77], [-2.5, 4.72, 40.37], [-0.02, 6.45, 50.53], [-7.57, 1.22, 50.26], [-7.57, 2.95, 47.85], [-0.02, 4.7, 47.99], [-0.02, 6.44, 45.27], [-7.57, 1.21, 45.27], [-7.59, 2.95, 42.76], [-0.02, 4.72, 42.13], [-0.0, 6.51, 39.52], [-7.58, 1.24, 40.37]], "relaxed_positions_A": [[-8.05, 0.01, 7.07], [-8.05, 2.33, 8.34], [-8.05, 2.32, 11.13], [-8.05, 0.0, 12.4], [-6.04, 1.16, 15.52], [-8.05, 0.0, 16.79], [-8.05, 0.0, 19.57], [-6.04, 1.16, 20.84], [-8.05, 0.0, 23.96], [-8.05, 2.32, 25.23], [-8.05, 2.32, 28.02], [-8.05, 0.0, 29.29], [-6.04, 1.16, 32.41], [-8.06, 0.0, 33.74], [-6.05, -1.19, 35.93], [-4.0, 4.73, 37.83], [-4.02, 0.01, 7.07], [-4.02, 2.33, 8.34], [-4.03, 2.32, 11.13], [-4.03, 0.0, 12.4], [-2.01, 1.16, 15.52], [-4.03, 0.0, 16.79], [-4.03, 0.0, 19.57], [-2.01, 1.16, 20.84], [-4.03, 0.0, 23.96], [-4.03, 2.32, 25.23], [-4.03, 2.32, 28.02], [-4.03, 0.0, 29.29], [-2.01, 1.16, 32.41], [-4.03, 0.0, 33.71], [-2.06, 5.86, 35.87], [-0.01, 4.7, 37.46], [-6.03, 3.49, 7.07], [-6.03, -1.16, 8.34], [-6.04, -1.16, 11.13], [-6.04, 3.49, 12.4], [-4.03, 4.65, 15.52], [-6.04, 3.49, 16.79], [-6.04, 3.49, 19.57], [-4.03, 4.65, 20.84], [-6.04, 3.49, 23.96], [-6.04, -1.16, 25.23], [-6.04, -1.16, 28.02], [-6.04, 3.49, 29.29], [-4.03, 4.65, 32.41], [-6.03, 3.49, 33.71], [-4.05, 2.29, 35.92], [-1.87, 1.21, 37.88], [-10.06, -3.48, 7.07], [-10.06, -1.16, 8.34], [-10.06, -1.16, 11.13], [0.0, 0.0, 12.4], [-8.05, -2.32, 15.52], [0.0, 0.0, 16.79], [0.0, 0.0, 19.57], [-8.05, -2.32, 20.84], [0.0, 0.0, 23.96], [-10.06, -1.16, 25.23], [-10.06, -1.16, 28.02], [0.0, 0.0, 29.29], [-8.05, -2.32, 32.41], [0.0, 6.96, 33.69], [-8.04, 2.37, 35.86], [-6.08, 1.24, 37.83], [-2.01, 3.49, 7.07], [-2.01, 5.82, 8.34], [-2.01, 5.81, 11.13], [-2.01, 3.49, 12.4], [0.0, 4.65, 15.52], [-2.01, 3.49, 16.79], [-2.01, 3.49, 19.57], [0.0, 4.65, 20.84], [-2.01, 3.49, 23.96], [-2.01, 5.81, 25.23], [-2.01, 5.81, 28.02], [-2.01, 3.49, 29.29], [0.0, 4.65, 32.41], [-2.01, 3.49, 33.74], [-0.02, 2.22, 35.84], [-8.21, -2.27, 37.88], [-5.05, 2.97, 50.52], [-2.54, 1.23, 50.25], [-2.53, 2.96, 47.84], [-5.05, 1.23, 47.98], [-5.05, 2.97, 45.26], [-2.53, 1.22, 45.26], [-2.49, 2.97, 42.75], [-5.04, 1.23, 42.38], [-5.04, 2.98, 39.78], [-2.55, 1.22, 40.45], [-0.02, 2.97, 50.52], [-7.57, -2.26, 50.25], [-7.57, -0.52, 47.84], [-0.02, 1.23, 47.98], [-0.01, 2.97, 45.26], [-7.56, -2.26, 45.26], [-7.6, -0.51, 42.75], [-0.02, 1.22, 42.19], [-0.01, 2.9, 39.55], [-7.53, -2.27, 40.45], [-5.05, -0.51, 50.52], [-2.54, 4.71, 50.25], [-2.53, -0.52, 47.84], [-5.05, 4.71, 47.98], [-5.05, -0.52, 45.26], [-2.53, 4.71, 45.26], [-2.5, -0.53, 42.76], [-5.06, 4.71, 42.38], [-5.05, -0.51, 39.78], [-2.51, 4.72, 40.38], [-0.02, 6.46, 50.52], [-7.57, 1.23, 50.25], [-7.57, 2.96, 47.84], [-0.02, 4.71, 47.98], [-0.01, 6.45, 45.26], [-7.56, 1.22, 45.26], [-7.59, 2.96, 42.76], [-0.01, 4.72, 42.11], [-0.01, 6.53, 39.5], [-7.58, 1.24, 40.38]], "largest_force_eV_per_A": 0.033}, "notes_on_the_results": {"warnings": ["The joined cell has rearranged, moving an atom of Se in InSe by 4.1 Å, and another search could end elsewhere."]}, "run_times": ["structure search with the learned potential PET-MAD and D3 (120 atoms): 246 s on 16 vCPUs (AMD EPYC).", "r²SCAN+rVV10 potentials and edges of a bulk crystal in our DFT code (8 atoms): 7 s on 16 vCPUs (AMD EPYC).", "HSE06 band edges of a bulk crystal in our DFT code (8 atoms): 10 s on 16 vCPUs (AMD EPYC).", "r²SCAN+rVV10 relaxation of a slab in our DFT code, 3 runs (40 to 120 atoms): 64 to 626 s each on 16 vCPUs (AMD EPYC, Intel Xeon).", "r²SCAN+rVV10 single point of a slab in our DFT code (120 atoms): 284 s on 60 vCPUs (Intel Xeon).", "r²SCAN+rVV10 single point of a slab in our DFT code, 2 runs (40 to 80 atoms): 21 to 135 s each on 16 vCPUs (AMD EPYC)."]}